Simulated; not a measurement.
{"material": "Fm-3m Co(111) on Fm-3m Mg₂Ge(111)", "family": "metals on semiconductors and insulators", "design": {"substrate": "Mg2Ge", "film": "Co Fm-3m", "fit": 1}, "method": "One abrupt interface between two stoichiometric slabs in vacuum, at 0 K, with the film strained to the substrate. Indices are on the axes of each space group's standard setting. Each crystal was relaxed beforehand in r²SCAN+rVV10 in VASP. The learned potential PET-MAD ranked its faces and endings, and with D3 chose the arrangement, and but for magnetic metals and some other magnets set the film's thinning and inner displacements and each slab's far face, which DFT holds as they are. r²SCAN+rVV10 in our DFT code (PAW, 480 eV, dipole correction) relaxed up to 6 Å on each side of the interface, and the same atoms of each slab alone, for up to three pairs of endings. The values are those of the pair with the highest work of separation less the cost of its two cuts, which is the potential's less what the bare slabs gain in DFT. Band edges are those of the unstrained bulk crystals in HSE06, plus any spin–orbit shift from r²SCAN in VASP, lined up by the atoms' potentials in each slab's middle, and followed to the interface along any field there.", "check_against_measurements": {"summary": "The barriers were compared with published measurements on 249 pairs, whatever face was measured and with a pair's two barriers related by its measured gap, and were 0.45 eV off for electrons and 0.53 for holes (root mean square), with the largest misses on wide gaps. Their differences between two substrates under one metal beat predicting none, though for electrons only narrowly without the gaps of over 5 eV, but those between two metals on one substrate didn't: they were 0.44 eV off against 0.38, though 70% of those measured at 0.2 eV or more had the right sign. The works were compared with those of 62 pairs, mostly from liquid drops on ceramics or glass and then raised by 28% (the median by which the solid metals' calculated surface energies exceed their liquids' measured surface tensions), and were 0.76 J/m² too high on average, most of all on nitrides, SiC and diamond, and their differences were worse than predicting none (1.04 against 0.54 J/m²). The dipole is unchecked. Where two metals' barriers were calculated to differ by 0.65 eV or more, the measured difference was typically a third of that, so a ranking of metals is the calculation's, and may not hold in real contacts. The 25 electron barriers that were calculated at 0.6 eV or less, with 1.5 eV or more for holes, were 0.5 eV too low on average. About a fifth of the library was added after this comparison: most of its magnets, ordered alloys and semimetals, every crystal of over 24 atoms, and those with Pr, Nd or a noble gas. Eleven electron barriers with those metals, seven of them Cr's, were then 0.77 eV off, or 0.43 without Cr on BN, which was 2.2 eV too low. Three more were stopped unfinished.", "properties": {"electron barrier": {"bar": "missed, with an error in a change of substrate of 0.63 eV, against a bar of 0.40 and 1.31 for predicting no change", "least_change_taken_as_resolved": "0.65 eV"}, "hole barrier": {"bar": "missed, with an error in a change of substrate of 0.80 eV, against a bar of 0.40 and 1.71 for predicting no change", "least_change_taken_as_resolved": "0.8 eV"}}, "failed": {"a barrier's change between two metals on one substrate": "an error of 0.44 eV, against a bar of 0.40 and 0.38 for predicting no change", "work of separation": "an error in a change of 1.04 J/m², against a bar of 0.45 and 0.54 for predicting no change"}}, "known_limit": "Against measurements of liquid metals on crystals with a gap, this method's works of separation did worse than predicting no change. They are those of ideal, clean faces, and can be many times the measured ones, above all on diamond, SiC and nitrides. Our DFT code often warns that a k-mesh, which is shifted off Γ, lacks the crystal's symmetry. For 107 bulk crystals with that warning, the HSE06 gaps were within 0.1 eV of VASP's. Its effect on the slabs is untested.", "warnings": ["Nothing tests how far the two crystals would react in time, or whether this interface could be grown. Other faces, endings or oxygen contents can give very different values."], "caution": "Some of these results are doubtful; see the notes after them.", "substrate": {"formula": "Mg2Ge", "space_group": "Fm-3m", "lattice_lengths_A": [6.343, 6.343, 6.343], "face": "(111)", "cells_in_the_ending": 1, "outer_planes_before_relaxing": "Mg, Ge at 0.9 Å, Mg at 1.8 Å", "on_the_relaxed_bare_face": "each element's outermost atom lies at a depth of 0.0 Å for Mg and 0.7 Å for Ge", "hse06_gap_eV": 0.42, "r2scan_rvv10_gap_without_spin_orbit_coupling_eV": 0.39, "spin_orbit_coupling_included": true, "bare_ionisation_energy_eV": 3.29, "bare_electron_affinity_eV": 2.87}, "film": {"formula": "Co", "space_group": "Fm-3m", "lattice_lengths_A": [3.502, 3.502, 3.502], "face": "(111)", "cells_in_the_ending": 1, "outer_planes_before_relaxing": "Co, Co at 2.0 Å", "note": "The lattice lengths are the unstrained crystal's, and the bare levels the strained film's.", "bare_work_function_eV": 4.91}, "fit": "3 cells of Co(111) on 1 of Mg₂Ge(111), with [11-2] along [10-1], in 17.4 Å² and 39 atoms; the film is strained by +4.6% and +4.6% in the plane and −5.0% along its normal", "values": {"electron_barrier_eV": -0.01, "hole_barrier_eV": 0.43, "work_of_separation_J_per_m2": 1.91, "shortest_distance_across_A": 2.56, "interface_dipole_eV": 2.06}, "standard_errors": {"electron_barrier_eV": 0.2, "hole_barrier_eV": 0.2, "interface_dipole_eV": 0.2}, "definitions": {"electron_barrier_eV": "The substrate's conduction edge less the Fermi level.", "hole_barrier_eV": "The Fermi level less the substrate's valence edge.", "work_of_separation_J_per_m2": "The energy to part the interface into two relaxed slabs, with the film still strained.", "shortest_distance_across_A": "The shortest distance between an atom of the substrate and one of the film.", "interface_dipole_eV": "How far joining raises the film's levels against the substrate's, from where a common vacuum level puts them.", "standard_errors": "Rough allowances for tied endings, a field in a slab, charge in r²SCAN's bands or a semimetal's gap on the k-mesh. They aren't statistical, and leave out the method's own error."}, "search": ["the learned potential PET-MAD, with D3's dispersion, relaxed 32 placings, and has a work of separation of 2.66 J/m² for this one", "Mg₂Ge ends, before relaxing and in one cell of its face, in Mg, Ge at 0.9 Å, Mg at 1.8 Å", "the potential has no spin, and was given Ni in place of Co", "in the search, ferromagnetic Co kept its bulk's structure throughout"], "other_endings": [], "bonding": "shortest distance across 2.56 Å (Co–Mg, the film's atom first); contacts within 1.17 times their covalent radii and 0.7 Å of both atoms' shortest: Co–Mg 17.2 per nm² at 2.56 Å, Co–Ge 17.2 per nm² at 2.59 Å", "structure": {"cell_A": [[4.485, 0.0, 0.0], [-2.242, 3.884, 0.0], [0.0, 0.0, 48.0]], "symbols": "Mg Ge Mg Mg Ge Mg Mg Ge Mg Mg Ge Mg Mg Ge Mg Mg Ge Mg Mg Ge Mg Co Co Co Co Co Co Co Co Co Co Co Co Co Co Co Co Co Co", "substrate_atoms": 21, "positions_from_the_learned_potential_A": [[-0.0, 2.59, 6.81], [2.24, 3.88, 7.51], [2.24, 1.3, 8.51], [-2.24, 3.88, 10.31], [2.24, 1.29, 11.25], [-0.0, 2.59, 12.15], [2.24, 1.29, 13.98], [0.0, 2.59, 14.9], [0.0, 0.0, 15.81], [0.0, 2.59, 17.64], [0.0, 0.0, 18.56], [2.24, 1.29, 19.47], [0.0, 0.0, 21.31], [2.24, 1.29, 22.22], [0.0, 2.59, 23.14], [2.24, 1.29, 24.97], [-0.0, 2.59, 25.88], [2.24, 3.88, 26.82], [-0.0, 2.59, 28.57], [2.24, 3.88, 29.65], [2.24, 1.29, 29.63], [3.73, 1.29, 41.19], [4.48, 0.0, 39.27], [0.74, 1.29, 37.35], [3.73, 1.29, 35.43], [4.48, 0.0, 33.51], [0.74, 1.29, 31.59], [1.49, 2.59, 41.19], [2.24, 1.29, 39.27], [2.99, 2.59, 37.35], [1.49, 2.59, 35.43], [2.24, 1.29, 33.51], [2.99, 2.59, 31.59], [1.49, 0.0, 41.19], [-0.0, 2.59, 39.27], [2.99, 0.0, 37.35], [1.49, 0.0, 35.43], [-0.0, 2.59, 33.51], [2.99, 0.0, 31.59]], "relaxed_positions_A": [[-0.0, 2.59, 6.81], [2.24, 3.88, 7.51], [2.24, 1.3, 8.51], [-2.24, 3.88, 10.31], [2.24, 1.29, 11.25], [0.0, 2.59, 12.15], [2.24, 1.29, 13.98], [0.0, 2.59, 14.9], [0.0, 0.0, 15.81], [0.0, 2.59, 17.64], [0.0, 0.0, 18.56], [2.24, 1.29, 19.47], [0.0, 0.0, 21.31], [2.24, 1.29, 22.22], [0.0, 2.59, 23.14], [2.24, 1.29, 24.97], [-0.0, 2.59, 25.84], [2.24, 3.88, 26.76], [0.0, 2.59, 28.52], [2.24, 3.89, 29.52], [2.24, 1.3, 29.62], [3.74, 1.3, 41.36], [4.48, 0.01, 39.44], [0.75, 1.3, 37.52], [3.73, 1.29, 35.55], [4.48, 0.0, 33.58], [0.68, 1.29, 31.65], [1.49, 2.6, 41.36], [2.24, 1.3, 39.44], [2.99, 2.6, 37.52], [1.49, 2.58, 35.55], [2.24, 1.3, 33.53], [3.01, 2.64, 31.66], [1.49, 0.01, 41.36], [-0.0, 2.6, 39.44], [2.99, 0.01, 37.52], [1.49, 0.01, 35.55], [-0.01, 2.59, 33.58], [3.02, -0.05, 31.65]], "largest_force_eV_per_A": 0.035}, "notes_on_the_results": {"warnings": ["The Fermi level has reached r²SCAN's own conduction band, whose carriers hold it back, so the barriers are less sure. The edges are read just behind the relaxed atoms.", "A negative barrier's size isn't reliable, since the edges were corrected after the charge had settled, and the k-mesh misses the band's extremum. It means that there is little or no barrier, and that the other is about the gap."]}, "run_times": ["structure search with the learned potential PET-MAD and D3 (39 atoms): 91 s on 16 vCPUs (AMD EPYC).", "r²SCAN+rVV10 potentials and edges of a bulk crystal in our DFT code (3 atoms): 4 s on 16 vCPUs (AMD EPYC).", "HSE06 band edges of a bulk crystal in our DFT code (3 atoms): 9 s on 16 vCPUs (AMD EPYC).", "r²SCAN+rVV10 relaxation of a slab in our DFT code, 3 runs (18 to 39 atoms): 20 to 176 s each on 16 vCPUs (AMD EPYC).", "r²SCAN+rVV10 single point of a slab in our DFT code, 3 runs (18 to 39 atoms): 21 to 253 s each on 16 vCPUs (AMD EPYC, Intel Xeon)."]}